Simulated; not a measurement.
{"material": "F-43m CdSe(100) on P-3m1 HfS₂(0001)", "family": "junctions of semiconductors and insulators", "design": {"substrate": "HfS2", "film": "CdSe F-43m", "fit": 1}, "method": "One abrupt interface between two stoichiometric slabs in vacuum, at 0 K, with the film strained to the substrate. Indices are on the axes of each space group's standard setting. Each crystal was relaxed beforehand in r²SCAN+rVV10 in VASP. The learned potential PET-MAD ranked its faces and endings, and with D3 chose the arrangement, and but for magnetic metals and some other magnets set the film's thinning and inner displacements and each slab's far face, which DFT holds as they are. r²SCAN+rVV10 in our DFT code (PAW, 480 eV, dipole correction) relaxed up to 6 Å on each side of the interface, and the same atoms of each slab alone, for up to three pairs of endings. The values are those of the pair with the highest work of separation less the cost of its two cuts, which is the potential's less what the bare slabs gain in DFT. Band edges are those of the unstrained bulk crystals in HSE06, plus any spin–orbit shift from r²SCAN in VASP, lined up by the atoms' potentials in each slab's middle, and followed to the interface along any field there.", "check_against_measurements": {"summary": "The valence offsets were compared with published measurements on 103 pairs, whatever face was measured, and the conduction offsets on 40, many of them derived from measured gaps. They were 0.91 and 0.93 eV off (root mean square). Half of the valence offsets were within 0.38 eV, but 19 missed by over 1 eV, and the worst by 3.9 eV. Sorted afterwards, those with a face that is said to be made neutral by a partly filled plane, or with a warning of a field, did no better than predicting no change, and those with a gap of over 6 eV were about 1.2 eV off. The work and the dipole are unchecked. About a fifth of the library was added after this comparison: most of its magnets, ordered alloys and semimetals, every crystal of over 24 atoms, and those with Pr, Nd or a noble gas.", "properties": {"valence offset": {"bar": "missed, with a mean error in a change of 0.92 eV, against a bar of 0.35 and 1.76 for predicting no change", "least_change_taken_as_resolved": "0.95 eV"}, "conduction offset": {"bar": "missed, with a mean error in a change of 0.70 eV, against a bar of 0.35 and 1.42 for predicting no change", "least_change_taken_as_resolved": "0.95 eV"}}}, "known_limit": "Our DFT code often warns that a k-mesh, which is shifted off Γ, lacks the crystal's symmetry. For 107 bulk crystals with that warning, the HSE06 gaps were within 0.1 eV of VASP's. Its effect on the slabs is untested.", "warnings": ["Nothing tests how far the two crystals would react in time, or whether this interface could be grown. Other faces, endings or oxygen contents can give very different values."], "caution": "Some of these results are doubtful; see the notes after them.", "substrate": {"formula": "HfS2", "space_group": "P-3m1", "lattice_lengths_A": [3.63, 3.63, 5.885], "face": "(0001)", "cells_in_the_ending": 1, "outer_planes_before_relaxing": "S, Hf at 1.4 Å, S at 2.9 Å", "on_the_relaxed_bare_face": "each element's outermost atom lies at a depth of 0.0 Å for S and 1.4 Å for Hf", "hse06_gap_eV": 1.85, "r2scan_rvv10_gap_without_spin_orbit_coupling_eV": 1.33, "spin_orbit_coupling_included": true, "bare_ionisation_energy_eV": 6.81, "bare_electron_affinity_eV": 4.96}, "film": {"formula": "CdSe", "space_group": "F-43m", "lattice_lengths_A": [6.111, 6.111, 6.111], "face": "(100)", "cells_in_the_ending": 2, "outer_planes_before_relaxing": "Cd, Se₂ at 1.5 Å", "on_the_relaxed_bare_face": "each element's outermost atom lies at a depth of 0.0 Å for Cd and 0.1 Å for Se", "note": "The lattice lengths are the unstrained crystal's, and the bare levels the strained film's.", "hse06_gap_eV": 1.39, "r2scan_rvv10_gap_without_spin_orbit_coupling_eV": 1.01, "spin_orbit_coupling_included": true, "bare_ionisation_energy_eV": 5.86, "bare_electron_affinity_eV": 4.47}, "fit": "6 cells of CdSe(100) on 10 of HfS₂(0001), with [010] along [1-100], in 114.1 Å² and 216 atoms; the film is strained by +2.9% and −1.0% in the plane and −1.3% along its normal", "values": {"valence_offset_eV": 1.25, "conduction_offset_eV": 0.8, "work_of_separation_J_per_m2": 0.27, "shortest_distance_across_A": 2.94, "interface_dipole_eV": 0.3, "alignment": "staggered (type II), with the lower conduction edge in HfS₂ and the higher valence edge in CdSe"}, "standard_errors": {}, "definitions": {"valence_offset_eV": "The film's valence edge less the substrate's.", "conduction_offset_eV": "The film's conduction edge less the substrate's.", "work_of_separation_J_per_m2": "The energy to part the interface into two relaxed slabs, with the film still strained.", "shortest_distance_across_A": "The shortest distance between an atom of the substrate and one of the film.", "interface_dipole_eV": "How far joining raises the film's levels against the substrate's, from where a common vacuum level puts them."}, "search": ["the learned potential PET-MAD, with D3's dispersion, relaxed 32 placings of 2 pairs of endings, and has a work of separation of 0.34 J/m² for this one", "HfS₂ ends, before relaxing and in one cell of its face, in S, Hf at 1.4 Å, S at 2.9 Å", "CdSe(100) is made neutral by a partly filled outer plane, and ends, before relaxing and in 2 cells of its face, in Cd, Se₂ at 1.5 Å"], "other_endings": ["in the same DFT with CdSe ending in Se, Cd₂ at 1.5 Å, which ranks 0.42 J/m² behind: valence offset −0.33 eV, conduction offset −0.78 eV, dipole −0.05 eV and work of separation 0.14 J/m², with a bare ionisation energy of 7.08 eV for CdSe and Se–S nearest across (its joined cell's furthest atom, of Cd, moved 0.55 Å)"], "bonding": "shortest distance across 2.94 Å (Cd–S, the film's atom first); contacts within 1.17 times their covalent radii and 0.7 Å of both atoms' shortest: none", "structure": {"cell_A": [[0.0, 6.287, 0.0], [-18.149, 0.0, 0.0], [0.0, 0.0, 60.48]], "symbols": "S Hf S S Hf S S Hf S S Hf S S Hf S S Hf S S Hf S S Hf S S Hf S S Hf S S Hf S S Hf S S Hf S S Hf S S Hf S S Hf S S Hf S S Hf S S Hf S S Hf S S Hf S S Hf S S Hf S S Hf S S Hf S S Hf S S Hf S S Hf S S Hf S S Hf S S Hf S S Hf S S Hf S S Hf S S Hf S S Hf S S Hf S S Hf S S Hf S S Hf S Cd Se Se Cd Cd Se Se Cd Cd Se Se Cd Cd Se Se Cd Cd Se Se Cd Cd Se Se Cd Cd Se Se Cd Cd Se Se Cd Cd Se Se Cd Cd Se Se Cd Cd Se Se Cd Cd Se Se Cd Cd Se Se Cd Cd Se Se Cd Cd Se Se Cd Cd Se Se Cd Cd Se Se Cd Cd Se Se Cd Cd Se Se Cd Cd Se Se Cd Cd Se Se Cd Cd Se Se Cd Cd Se Se Cd Cd Se Se Cd", "substrate_atoms": 120, "positions_from_the_learned_potential_A": [[-12.71, 1.04, 7.74], [-14.52, 6.27, 9.18], [-14.52, 2.09, 10.61], [-12.7, 1.05, 13.62], [-14.52, -0.0, 15.06], [-14.52, 2.1, 16.5], [-12.7, 1.05, 19.51], [-14.52, -0.0, 20.94], [-14.52, 2.1, 22.38], [-12.7, 1.05, 25.36], [-14.51, 0.02, 26.8], [-14.51, 2.11, 28.24], [-14.52, 4.18, 7.74], [-16.34, 3.13, 9.18], [-16.34, 5.23, 10.61], [-14.52, 4.19, 13.62], [-16.33, 3.14, 15.06], [-16.33, 5.24, 16.5], [-14.52, 4.19, 19.51], [-16.33, 3.14, 20.94], [-16.33, 5.24, 22.38], [-14.51, 4.21, 25.35], [-16.31, 3.16, 26.77], [-16.32, 5.25, 28.24], [-9.08, 1.04, 7.74], [-10.89, 6.27, 9.18], [-10.89, 2.09, 10.61], [-9.07, 1.05, 13.62], [-10.89, -0.0, 15.06], [-10.89, 2.1, 16.5], [-9.07, 1.05, 19.51], [-10.89, -0.0, 20.94], [-10.89, 2.1, 22.38], [-9.06, 1.05, 25.37], [-10.89, 6.26, 26.79], [-10.89, 2.1, 28.21], [-10.89, 4.18, 7.74], [-12.71, 3.13, 9.18], [-12.71, 5.23, 10.61], [-10.89, 4.19, 13.62], [-12.7, 3.14, 15.06], [-12.7, 5.24, 16.5], [-10.89, 4.19, 19.51], [-12.7, 3.14, 20.94], [-12.7, 5.24, 22.38], [-10.88, 4.18, 25.35], [-12.71, 3.15, 26.76], [-12.7, 5.23, 28.23], [-5.45, 1.04, 7.74], [-7.27, 6.27, 9.18], [-7.26, 2.09, 10.61], [-5.44, 1.05, 13.62], [-7.26, -0.0, 15.06], [-7.26, 2.1, 16.5], [-5.44, 1.05, 19.51], [-7.26, -0.0, 20.94], [-7.26, 2.1, 22.38], [-5.44, 1.05, 25.38], [-7.26, 0.01, 26.81], [-7.25, 2.12, 28.24], [-7.26, 4.18, 7.74], [-9.08, 3.13, 9.18], [-9.08, 5.23, 10.61], [-7.26, 4.19, 13.62], [-9.07, 3.14, 15.06], [-9.07, 5.24, 16.5], [-7.26, 4.19, 19.51], [-9.07, 3.14, 20.94], [-9.07, 5.24, 22.38], [-7.25, 4.21, 25.36], [-9.05, 3.16, 26.77], [-9.07, 5.24, 28.23], [-1.82, 1.04, 7.74], [-3.64, 6.27, 9.18], [-3.63, 2.09, 10.61], [-1.81, 1.05, 13.62], [-3.63, 6.29, 15.06], [-3.63, 2.1, 16.5], [-1.81, 1.05, 19.51], [-3.63, 6.29, 20.94], [-3.63, 2.1, 22.38], [-1.8, 1.07, 25.4], [-3.63, 0.0, 26.8], [-3.64, 2.09, 28.25], [-3.63, 4.18, 7.74], [-5.45, 3.13, 9.18], [-5.45, 5.23, 10.61], [-3.63, 4.19, 13.62], [-5.44, 3.14, 15.06], [-5.44, 5.24, 16.5], [-3.63, 4.19, 19.51], [-5.44, 3.14, 20.94], [-5.44, 5.24, 22.38], [-3.62, 4.19, 25.37], [-5.44, 3.17, 26.78], [-5.44, 5.24, 28.25], [-16.34, 1.04, 7.74], [-0.01, 6.27, 9.18], [-0.0, 2.09, 10.61], [-16.33, 1.05, 13.62], [0.0, 0.0, 15.06], [-0.0, 2.1, 16.5], [-16.33, 1.05, 19.51], [0.0, 0.0, 20.94], [-0.0, 2.1, 22.38], [-16.33, 1.06, 25.37], [-18.14, 6.26, 26.82], [-18.12, 2.12, 28.24], [-0.0, 4.18, 7.74], [-1.82, 3.13, 9.18], [-1.82, 5.23, 10.61], [-0.0, 4.19, 13.62], [-1.81, 3.14, 15.06], [-1.81, 5.24, 16.5], [-0.0, 4.19, 19.51], [-1.81, 3.14, 20.94], [-1.81, 5.24, 22.38], [-0.01, 4.2, 25.37], [-1.82, 3.16, 26.82], [-1.81, 5.25, 28.25], [-14.21, 5.32, 52.74], [-12.5, 3.57, 52.65], [-9.87, 0.79, 52.64], [-8.15, 2.18, 51.12], [-11.18, 5.32, 51.08], [-12.71, 0.61, 49.57], [-9.65, 3.75, 49.57], [-8.15, 5.32, 48.07], [-11.18, 2.18, 48.07], [-12.69, 3.75, 46.56], [-9.66, 0.61, 46.56], [-14.2, 2.18, 45.06], [-11.18, 5.32, 45.06], [-12.69, 0.61, 43.55], [-9.66, 3.75, 43.55], [-14.2, 5.32, 42.04], [-11.18, 2.18, 42.04], [-12.69, 3.75, 40.53], [-9.66, 0.61, 40.53], [-8.15, 2.18, 39.02], [-11.18, 5.32, 39.02], [-12.69, 0.61, 37.52], [-9.66, 3.75, 37.52], [-14.2, 5.32, 36.01], [-11.18, 2.18, 36.01], [-12.69, 3.74, 34.52], [-9.68, 0.6, 34.53], [-14.23, 2.18, 32.99], [-11.2, 5.33, 32.97], [-12.89, 0.45, 31.47], [-9.47, 3.92, 31.51], [-11.17, 2.18, 31.02], [-8.16, 5.32, 52.74], [-6.45, 3.57, 52.65], [-3.82, 0.79, 52.64], [-2.1, 2.18, 51.12], [-5.13, 5.32, 51.08], [-6.66, 0.61, 49.57], [-3.6, 3.75, 49.57], [-2.1, 5.32, 48.07], [-5.13, 2.18, 48.07], [-6.64, 3.75, 46.56], [-3.61, 0.61, 46.56], [-8.15, 2.18, 45.06], [-5.13, 5.32, 45.06], [-6.64, 0.61, 43.55], [-3.61, 3.75, 43.55], [-8.15, 5.32, 42.04], [-5.13, 2.18, 42.04], [-6.64, 3.75, 40.53], [-3.61, 0.61, 40.53], [-2.1, 2.18, 39.02], [-5.13, 5.32, 39.02], [-6.64, 0.61, 37.52], [-3.61, 3.75, 37.52], [-8.15, 5.32, 36.01], [-5.13, 2.18, 36.01], [-6.63, 3.74, 34.52], [-3.63, 0.61, 34.54], [-8.15, 2.16, 32.99], [-5.13, 5.32, 32.98], [-6.78, 0.45, 31.46], [-3.4, 3.95, 31.5], [-5.06, 2.18, 31.08], [-2.11, 5.32, 52.74], [-0.4, 3.57, 52.65], [-15.92, 0.79, 52.64], [-14.2, 2.18, 51.12], [-17.23, 5.32, 51.08], [-0.61, 0.61, 49.57], [-15.7, 3.75, 49.57], [-14.2, 5.32, 48.07], [-17.23, 2.18, 48.07], [-0.59, 3.75, 46.56], [-15.71, 0.61, 46.56], [-2.1, 2.18, 45.06], [-17.23, 5.32, 45.06], [-0.59, 0.61, 43.55], [-15.71, 3.75, 43.55], [-2.1, 5.32, 42.04], [-17.23, 2.18, 42.04], [-0.59, 3.75, 40.53], [-15.71, 0.61, 40.53], [-14.2, 2.18, 39.02], [-17.23, 5.32, 39.02], [-0.59, 0.61, 37.52], [-15.71, 3.75, 37.52], [-2.1, 5.32, 36.01], [-17.23, 2.18, 36.01], [-0.58, 3.75, 34.54], [-15.73, 0.6, 34.52], [-2.1, 2.19, 33.02], [-17.22, 5.31, 32.96], [-0.82, 0.39, 31.51], [-15.57, 3.88, 31.44], [-17.3, 2.16, 31.01]], "relaxed_positions_A": [[-12.71, 1.04, 7.74], [-14.52, 6.27, 9.18], [-14.52, 2.09, 10.61], [-12.7, 1.05, 13.62], [-14.52, 0.0, 15.06], [-14.52, 2.1, 16.5], [-12.7, 1.05, 19.51], [-14.52, 0.0, 20.94], [-14.52, 2.1, 22.38], [-12.7, 1.05, 25.36], [-14.52, 0.01, 26.82], [-14.51, 2.11, 28.25], [-14.52, 4.18, 7.74], [-16.34, 3.13, 9.18], [-16.34, 5.23, 10.61], [-14.52, 4.19, 13.62], [-16.33, 3.14, 15.06], [-16.33, 5.24, 16.5], [-14.52, 4.19, 19.51], [-16.33, 3.14, 20.94], [-16.33, 5.24, 22.38], [-14.52, 4.21, 25.36], [-16.32, 3.16, 26.78], [-16.33, 5.25, 28.24], [-9.08, 1.04, 7.74], [-10.89, 6.27, 9.18], [-10.89, 2.09, 10.61], [-9.07, 1.05, 13.62], [-10.89, 0.0, 15.06], [-10.89, 2.1, 16.5], [-9.07, 1.05, 19.51], [-10.89, 0.0, 20.94], [-10.89, 2.1, 22.38], [-9.07, 1.06, 25.37], [-10.89, 6.27, 26.79], [-10.89, 2.1, 28.23], [-10.89, 4.18, 7.74], [-12.71, 3.13, 9.18], [-12.71, 5.23, 10.61], [-10.89, 4.19, 13.62], [-12.7, 3.14, 15.06], [-12.7, 5.24, 16.5], [-10.89, 4.19, 19.51], [-12.7, 3.14, 20.94], [-12.7, 5.24, 22.38], [-10.89, 4.19, 25.36], [-12.71, 3.15, 26.79], [-12.69, 5.24, 28.24], [-5.45, 1.04, 7.74], [-7.27, 6.27, 9.18], [-7.26, 2.09, 10.61], [-5.44, 1.05, 13.62], [-7.26, 0.0, 15.06], [-7.26, 2.1, 16.5], [-5.44, 1.05, 19.51], [-7.26, 0.0, 20.94], [-7.26, 2.1, 22.38], [-5.44, 1.05, 25.38], [-7.26, 0.01, 26.82], [-7.26, 2.12, 28.25], [-7.26, 4.18, 7.74], [-9.08, 3.13, 9.18], [-9.08, 5.23, 10.61], [-7.26, 4.19, 13.62], [-9.07, 3.14, 15.06], [-9.07, 5.24, 16.5], [-7.26, 4.19, 19.51], [-9.07, 3.14, 20.94], [-9.07, 5.24, 22.38], [-7.25, 4.21, 25.36], [-9.06, 3.16, 26.79], [-9.08, 5.25, 28.23], [-1.82, 1.04, 7.74], [-3.64, 6.27, 9.18], [-3.63, 2.09, 10.61], [-1.81, 1.05, 13.62], [-3.63, 6.29, 15.06], [-3.63, 2.1, 16.5], [-1.81, 1.05, 19.51], [-3.63, 6.29, 20.94], [-3.63, 2.1, 22.38], [-1.81, 1.06, 25.39], [-3.63, -0.0, 26.83], [-3.64, 2.1, 28.26], [-3.63, 4.18, 7.74], [-5.45, 3.13, 9.18], [-5.45, 5.23, 10.61], [-3.63, 4.19, 13.62], [-5.44, 3.14, 15.06], [-5.44, 5.24, 16.5], [-3.63, 4.19, 19.51], [-5.44, 3.14, 20.94], [-5.44, 5.24, 22.38], [-3.62, 4.19, 25.37], [-5.45, 3.15, 26.8], [-5.44, 5.24, 28.26], [-16.34, 1.04, 7.74], [-0.01, 6.27, 9.18], [-0.0, 2.09, 10.61], [-16.33, 1.05, 13.62], [0.0, 0.0, 15.06], [0.0, 2.1, 16.5], [-16.33, 1.05, 19.51], [0.0, 0.0, 20.94], [0.0, 2.1, 22.38], [-16.33, 1.06, 25.37], [-18.15, 6.29, 26.81], [-18.13, 2.12, 28.25], [-0.0, 4.18, 7.74], [-1.82, 3.13, 9.18], [-1.82, 5.23, 10.61], [0.0, 4.19, 13.62], [-1.81, 3.14, 15.06], [-1.81, 5.24, 16.5], [0.0, 4.19, 19.51], [-1.81, 3.14, 20.94], [-1.81, 5.24, 22.38], [-0.01, 4.2, 25.37], [-1.82, 3.16, 26.82], [-1.81, 5.25, 28.25], [-14.22, 5.32, 52.76], [-12.5, 3.57, 52.67], [-9.87, 0.78, 52.66], [-8.16, 2.17, 51.14], [-11.18, 5.31, 51.1], [-12.71, 0.6, 49.59], [-9.65, 3.75, 49.59], [-8.16, 5.32, 48.09], [-11.18, 2.17, 48.09], [-12.69, 3.74, 46.58], [-9.67, 0.6, 46.58], [-14.21, 2.17, 45.08], [-11.18, 5.32, 45.08], [-12.69, 0.6, 43.57], [-9.67, 3.74, 43.57], [-14.21, 5.32, 42.06], [-11.18, 2.17, 42.06], [-12.69, 3.74, 40.55], [-9.67, 0.6, 40.55], [-8.16, 2.17, 39.04], [-11.18, 5.32, 39.04], [-12.69, 0.6, 37.54], [-9.67, 3.74, 37.54], [-14.21, 5.32, 36.03], [-11.18, 2.17, 36.03], [-12.68, 3.74, 34.53], [-9.68, 0.6, 34.53], [-14.21, 2.18, 33.03], [-11.19, 5.32, 33.0], [-12.9, 0.43, 31.48], [-9.46, 3.93, 31.5], [-11.18, 2.18, 31.15], [-8.17, 5.32, 52.76], [-6.45, 3.57, 52.67], [-3.82, 0.78, 52.66], [-2.11, 2.17, 51.14], [-5.13, 5.31, 51.1], [-6.66, 0.6, 49.59], [-3.6, 3.75, 49.59], [-2.11, 5.32, 48.09], [-5.13, 2.17, 48.09], [-6.64, 3.74, 46.58], [-3.62, 0.6, 46.58], [-8.16, 2.17, 45.08], [-5.13, 5.32, 45.08], [-6.64, 0.6, 43.57], [-3.62, 3.74, 43.57], [-8.16, 5.32, 42.06], [-5.13, 2.17, 42.06], [-6.64, 3.74, 40.55], [-3.62, 0.6, 40.55], [-2.11, 2.17, 39.04], [-5.13, 5.32, 39.04], [-6.64, 0.6, 37.54], [-3.62, 3.74, 37.54], [-8.16, 5.32, 36.03], [-5.13, 2.17, 36.03], [-6.63, 3.74, 34.53], [-3.63, 0.61, 34.53], [-8.15, 2.16, 33.03], [-5.13, 5.31, 33.01], [-6.82, 0.42, 31.46], [-3.41, 3.95, 31.48], [-5.09, 2.16, 31.2], [-2.12, 5.32, 52.76], [-0.4, 3.57, 52.67], [-15.92, 0.78, 52.66], [-14.21, 2.17, 51.14], [-17.23, 5.31, 51.1], [-0.61, 0.6, 49.59], [-15.7, 3.75, 49.59], [-14.21, 5.32, 48.09], [-17.23, 2.17, 48.09], [-0.59, 3.74, 46.58], [-15.72, 0.6, 46.58], [-2.11, 2.17, 45.08], [-17.23, 5.32, 45.08], [-0.59, 0.6, 43.57], [-15.72, 3.74, 43.57], [-2.11, 5.32, 42.06], [-17.23, 2.17, 42.06], [-0.59, 3.74, 40.55], [-15.72, 0.6, 40.55], [-14.21, 2.17, 39.04], [-17.23, 5.32, 39.04], [-0.59, 0.6, 37.54], [-15.72, 3.74, 37.54], [-2.11, 5.32, 36.03], [-17.23, 2.17, 36.03], [-0.58, 3.74, 34.53], [-15.73, 0.6, 34.53], [-2.11, 2.18, 33.04], [-17.22, 5.3, 33.0], [-0.82, 0.39, 31.51], [-15.54, 3.9, 31.46], [-17.27, 2.16, 31.17]], "largest_force_eV_per_A": 0.016}, "notes_on_the_results": {"warnings": ["CdSe's bare levels, and so the dipole, are those of its partly filled plane, and may be far from a real surface's. So may the line-up, where the crystals hardly bond.", "The joined cell has rearranged, moving an atom of Cd in CdSe by 1.2 Å, and another search could end elsewhere.", "Alone, the slab of CdSe has rearranged, moving an atom of Cd by 1.4 Å, much as in the joined cell. Its bare levels are that slab's, and the work is measured against it."]}, "run_times": ["structure search with the learned potential PET-MAD and D3 (216 atoms): 291 s on 16 vCPUs (AMD EPYC).", "r²SCAN+rVV10 potentials and edges of a bulk crystal in our DFT code, 2 runs (2 to 3 atoms): 5 to 6 s each on 16 vCPUs (AMD EPYC, Intel Xeon).", "HSE06 band edges of a bulk crystal in our DFT code, 2 runs (2 to 3 atoms): 8 to 11 s each on 16 vCPUs (AMD EPYC, Intel Xeon).", "r²SCAN+rVV10 relaxation of a slab in our DFT code, 2 runs (216 atoms): 906 to 1,685 s each on 60 vCPUs (AMD EPYC, Intel Xeon).", "r²SCAN+rVV10 single point of a slab in our DFT code, 2 runs (216 atoms): 284 to 409 s each on 60 vCPUs (AMD EPYC).", "r²SCAN+rVV10 relaxation of a slab in our DFT code, 3 runs (96 to 120 atoms): 72 to 341 s each on 16 vCPUs (AMD EPYC).", "r²SCAN+rVV10 single point of a slab in our DFT code, 3 runs (96 to 120 atoms): 53 to 236 s each on 16 vCPUs (AMD EPYC)."]}